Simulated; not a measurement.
{"material": "Pm-3m BaMoO₃(100) on P4₂/mnm ZnSb₂O₆(100)", "family": "metals on semiconductors and insulators", "design": {"substrate": "ZnSb2O6", "film": "BaMoO3", "fit": 1}, "method": "One abrupt interface between two stoichiometric slabs in vacuum, at 0 K, with the film strained to the substrate. Indices are on the axes of each space group's standard setting. Each crystal was relaxed beforehand in r²SCAN+rVV10 in VASP. The learned potential PET-MAD ranked its faces and endings, and with D3 chose the arrangement, and but for magnetic metals and some other magnets set the film's thinning and inner displacements and each slab's far face, which DFT holds as they are. r²SCAN+rVV10 in our DFT code (PAW, 480 eV, dipole correction) relaxed up to 6 Å on each side of the interface, and the same atoms of each slab alone, for up to three pairs of endings. The values are those of the pair with the highest work of separation less the cost of its two cuts, which is the potential's less what the bare slabs gain in DFT. Band edges are those of the unstrained bulk crystals in HSE06, plus any spin–orbit shift from r²SCAN in VASP, lined up by the atoms' potentials in each slab's middle, and followed to the interface along any field there.", "check_against_measurements": {"summary": "The barriers were compared with published measurements on 249 pairs, whatever face was measured and with a pair's two barriers related by its measured gap, and were 0.45 eV off for electrons and 0.53 for holes (root mean square), with the largest misses on wide gaps. Their differences between two substrates under one metal beat predicting none, though for electrons only narrowly without the gaps of over 5 eV, but those between two metals on one substrate didn't: they were 0.44 eV off against 0.38, though 70% of those measured at 0.2 eV or more had the right sign. The works were compared with those of 62 pairs, mostly from liquid drops on ceramics or glass and then raised by 28% (the median by which the solid metals' calculated surface energies exceed their liquids' measured surface tensions), and were 0.76 J/m² too high on average, most of all on nitrides, SiC and diamond, and their differences were worse than predicting none (1.04 against 0.54 J/m²). The dipole is unchecked. Where two metals' barriers were calculated to differ by 0.65 eV or more, the measured difference was typically a third of that, so a ranking of metals is the calculation's, and may not hold in real contacts. The 25 electron barriers that were calculated at 0.6 eV or less, with 1.5 eV or more for holes, were 0.5 eV too low on average. About a fifth of the library was added after this comparison: most of its magnets, ordered alloys and semimetals, every crystal of over 24 atoms, and those with Pr, Nd or a noble gas. Eleven electron barriers with those metals, seven of them Cr's, were then 0.77 eV off, or 0.43 without Cr on BN, which was 2.2 eV too low. Three more were stopped unfinished.", "properties": {"electron barrier": {"bar": "missed, with an error in a change of substrate of 0.63 eV, against a bar of 0.40 and 1.31 for predicting no change", "least_change_taken_as_resolved": "0.65 eV"}, "hole barrier": {"bar": "missed, with an error in a change of substrate of 0.80 eV, against a bar of 0.40 and 1.71 for predicting no change", "least_change_taken_as_resolved": "0.8 eV"}}, "failed": {"a barrier's change between two metals on one substrate": "an error of 0.44 eV, against a bar of 0.40 and 0.38 for predicting no change", "work of separation": "an error in a change of 1.04 J/m², against a bar of 0.45 and 0.54 for predicting no change"}}, "known_limit": "Against measurements of liquid metals on crystals with a gap, this method's works of separation did worse than predicting no change. They are those of ideal, clean faces, and can be many times the measured ones, above all on diamond, SiC and nitrides.", "warnings": ["Nothing tests how far the two crystals would react in time, or whether this interface could be grown. Other faces, endings or oxygen contents can give very different values."], "caution": "Some of these results are doubtful; see the notes after them.", "substrate": {"formula": "ZnSb2O6", "space_group": "P4_2/mnm", "lattice_lengths_A": [4.668, 4.668, 9.299], "face": "(100)", "cells_in_the_ending": 1, "outer_planes_before_relaxing": "O₃, ZnSb₂ at 0.9 Å, O₃ at 1.8 Å, O₃ at 2.3 Å", "on_the_relaxed_bare_face": "each element's outermost atom lies at a depth of 0.0 Å for O, 0.8 Å for Zn and 1.1 Å for Sb", "hse06_gap_eV": 2.81, "r2scan_rvv10_gap_without_spin_orbit_coupling_eV": 1.65, "spin_orbit_coupling_included": true, "bare_ionisation_energy_eV": 9.42, "bare_electron_affinity_eV": 6.6}, "film": {"formula": "BaMoO3", "space_group": "Pm-3m", "lattice_lengths_A": [4.03, 4.03, 4.03], "face": "(100)", "cells_in_the_ending": 1, "outer_planes_before_relaxing": "MoO₂, BaO at 2.0 Å", "on_the_relaxed_bare_face": "each element's outermost atom lies at a depth of 0.0 Å for O, 0.1 Å for Mo and 1.8 Å for Ba", "note": "The lattice lengths are the unstrained crystal's, and the bare levels the strained film's.", "bare_work_function_eV": 3.41}, "fit": "5 cells of BaMoO₃(100) on 2 of ZnSb₂O₆(100), with [02-1] along [001], in 86.8 Å² and 219 atoms; the film is strained by +3.6% and +3.2% in the plane and −2.0% along its normal", "values": {"electron_barrier_eV": -0.59, "hole_barrier_eV": 3.4, "work_of_separation_J_per_m2": 2.83, "shortest_distance_across_A": 1.71, "interface_dipole_eV": -2.6}, "standard_errors": {"electron_barrier_eV": 0.59, "hole_barrier_eV": 0.59, "interface_dipole_eV": 0.59}, "definitions": {"electron_barrier_eV": "The substrate's conduction edge less the Fermi level.", "hole_barrier_eV": "The Fermi level less the substrate's valence edge.", "work_of_separation_J_per_m2": "The energy to part the interface into two relaxed slabs, with the film still strained.", "shortest_distance_across_A": "The shortest distance between an atom of the substrate and one of the film.", "interface_dipole_eV": "How far joining raises the film's levels against the substrate's, from where a common vacuum level puts them.", "standard_errors": "Rough allowances for tied endings, a field in a slab, charge in r²SCAN's bands or a semimetal's gap on the k-mesh. They aren't statistical, and leave out the method's own error."}, "search": ["the learned potential PET-MAD, with D3's dispersion, relaxed 32 placings of 2 pairs of endings, and has a work of separation of 2.83 J/m² for this one", "ZnSb₂O₆ ends, before relaxing and in one cell of its face, in O₃, ZnSb₂ at 0.9 Å, O₃ at 1.8 Å, O₃ at 2.3 Å", "BaMoO₃ ends, before relaxing and in one cell of its face, in MoO₂, BaO at 2.0 Å"], "other_endings": ["in the same DFT with BaMoO₃ ending in BaO, MoO₂ at 2.0 Å, which ranks 1.12 J/m² behind: electron barrier 0.04 eV, hole barrier 2.77 eV, dipole −5.72 eV and work of separation 1.75 J/m², with a bare work function of 0.93 eV for BaMoO₃ and Ba–O nearest across (its joined cell's furthest atom, of O, moved 0.95 Å; less sure, for charge in r²SCAN's own bands)"], "bonding": "shortest distance across 1.71 Å (Mo–O, the film's atom first); contacts within 1.17 times their covalent radii and 0.7 Å of both atoms' shortest: Mo–O 6.9 per nm² at 1.71–1.88 Å", "structure": {"cell_A": [[0.0, 9.299, 0.0], [-9.335, 0.0, 0.0], [0.0, 0.0, 44.8]], "symbols": "O O O Zn Sb Sb O O O O O O Zn Sb Sb O O O O O O Zn Sb Sb O O O O O O Zn Sb Sb O O O O O O Zn Sb Sb O O O O O O Zn Sb Sb O O O O O O Zn Sb Sb O O O O O O Zn Sb Sb O O O O O O Zn Sb Sb O O O O O O Zn Sb Sb O O O O O O Zn Sb Sb O O O O O O Zn Sb Sb O O O O O O Zn Sb Sb O O O O O O Zn Sb Sb O O O O O O Zn Sb Sb O O O O O O Zn Sb Sb O O O Ba O Mo O O Ba O Mo O O Ba O Mo O O Ba O Mo O O Ba O Mo O O Ba O Mo O O Ba O Mo O O Ba O Mo O O Ba O Mo O O Ba O Mo O O Ba O Mo O O Ba O Mo O O Ba O Mo O O Ba O Mo O O Ba O Mo O O", "substrate_atoms": 144, "positions_from_the_learned_potential_A": [[-1.72, 6.35, 6.96], [-1.72, 2.95, 6.96], [-1.56, 0.0, 7.12], [-2.1, 4.65, 7.8], [-2.28, 1.57, 8.11], [-2.28, 7.73, 8.11], [-3.38, 9.3, 8.82], [-3.43, 3.0, 8.9], [-3.43, 6.3, 8.9], [-1.0, 7.72, 9.57], [-1.0, 1.58, 9.57], [-0.96, 4.65, 9.53], [-4.64, 0.0, 10.46], [-4.68, 6.2, 10.41], [-4.68, 3.1, 10.41], [-3.78, 4.65, 11.28], [-3.72, 1.61, 11.33], [-3.72, 7.69, 11.33], [-1.4, 6.25, 11.84], [-1.4, 3.05, 11.84], [-1.44, 0.0, 11.89], [-2.33, 4.65, 12.76], [-2.33, 1.56, 12.76], [-2.33, 7.74, 12.76], [-3.22, 0.0, 13.64], [-3.26, 3.04, 13.69], [-3.26, 6.26, 13.69], [-0.93, 7.69, 14.16], [-0.93, 1.61, 14.16], [-0.88, 4.65, 14.21], [-4.67, 0.0, 15.09], [-4.67, 6.21, 15.09], [-4.67, 3.09, 15.09], [-3.78, 4.65, 15.98], [-3.74, 1.61, 16.02], [-3.74, 7.69, 16.02], [-1.4, 6.26, 16.5], [-1.4, 3.04, 16.5], [-1.45, 0.0, 16.54], [-2.33, 4.65, 17.43], [-2.33, 1.56, 17.43], [-2.33, 7.74, 17.43], [-3.22, 0.0, 18.31], [-3.26, 3.04, 18.36], [-3.26, 6.26, 18.36], [-0.93, 7.69, 18.83], [-0.93, 1.61, 18.83], [-0.88, 4.65, 18.88], [-4.67, 0.0, 19.76], [-4.67, 6.21, 19.76], [-4.67, 3.09, 19.76], [-3.78, 4.65, 20.68], [-3.78, 1.58, 20.72], [-3.78, 7.69, 20.75], [-1.4, 6.25, 21.23], [-1.4, 3.03, 21.21], [-1.47, 9.27, 21.25], [-2.28, 4.64, 22.08], [-2.37, 1.55, 22.07], [-2.37, 7.72, 22.1], [-3.23, 9.28, 23.05], [-3.18, 3.04, 23.05], [-3.2, 6.28, 23.14], [-1.01, 7.67, 23.58], [-1.03, 1.56, 23.52], [-0.71, 4.61, 23.63], [-4.68, 0.06, 24.46], [-4.67, 6.23, 24.48], [-4.65, 3.15, 24.39], [-6.86, 6.46, 26.77], [-4.78, 1.22, 26.05], [-3.39, 7.79, 26.09], [-6.39, 6.35, 6.96], [-6.39, 2.95, 6.96], [-6.22, 0.0, 7.12], [-6.76, 4.65, 7.8], [-6.95, 1.57, 8.11], [-6.95, 7.73, 8.11], [-8.05, 9.3, 8.82], [-8.09, 3.0, 8.9], [-8.09, 6.3, 8.9], [-5.67, 7.72, 9.57], [-5.67, 1.58, 9.57], [-5.62, 4.65, 9.53], [-9.3, 0.0, 10.46], [-0.02, 6.2, 10.41], [-0.02, 3.1, 10.41], [-8.45, 4.65, 11.28], [-8.39, 1.61, 11.33], [-8.39, 7.69, 11.33], [-6.06, 6.25, 11.84], [-6.06, 3.05, 11.84], [-6.11, 0.0, 11.89], [-7.0, 4.65, 12.76], [-7.0, 1.56, 12.76], [-7.0, 7.74, 12.76], [-7.89, 0.0, 13.64], [-7.93, 3.04, 13.69], [-7.93, 6.26, 13.69], [-5.6, 7.69, 14.16], [-5.6, 1.61, 14.16], [-5.55, 4.65, 14.21], [0.0, 0.0, 15.09], [0.0, 6.21, 15.09], [0.0, 3.09, 15.09], [-8.45, 4.65, 15.98], [-8.41, 1.61, 16.02], [-8.41, 7.69, 16.02], [-6.07, 6.26, 16.5], [-6.07, 3.04, 16.5], [-6.12, 0.0, 16.54], [-7.0, 4.65, 17.43], [-7.0, 1.56, 17.43], [-7.0, 7.74, 17.43], [-7.89, 0.0, 18.31], [-7.93, 3.04, 18.36], [-7.93, 6.26, 18.36], [-5.6, 7.69, 18.83], [-5.6, 1.61, 18.83], [-5.55, 4.65, 18.88], [0.0, 0.0, 19.76], [0.0, 6.21, 19.76], [0.0, 3.09, 19.76], [-8.47, 4.65, 20.68], [-8.42, 1.58, 20.71], [-8.46, 7.7, 20.78], [-6.06, 6.27, 21.23], [-6.07, 3.06, 21.16], [-6.1, 9.29, 21.27], [-7.03, 4.66, 22.09], [-6.99, 1.58, 22.06], [-6.99, 7.74, 22.12], [-7.81, 0.02, 23.07], [-7.92, 3.01, 23.01], [-7.89, 6.32, 23.17], [-5.61, 7.79, 23.69], [-5.6, 1.63, 23.55], [-5.51, 4.7, 23.44], [-0.1, 9.29, 24.11], [-0.01, 6.24, 24.49], [-9.3, 2.95, 24.52], [-7.56, 4.24, 25.45], [-1.59, 3.81, 26.15], [-9.12, 0.18, 25.98], [-4.22, 4.76, 37.69], [-1.42, 3.83, 37.84], [-1.42, 3.83, 35.89], [-2.35, 5.69, 35.9], [-3.28, 2.9, 35.9], [-4.22, 4.76, 33.86], [-1.42, 3.83, 33.9], [-1.43, 3.85, 31.92], [-2.34, 5.68, 31.95], [-3.29, 2.9, 31.96], [-4.28, 4.69, 29.81], [-1.48, 3.86, 29.92], [-1.55, 3.77, 27.88], [-2.31, 5.8, 27.94], [-3.38, 2.76, 28.05], [-0.48, 6.62, 37.69], [-7.02, 5.69, 37.84], [-7.02, 5.69, 35.89], [-7.95, 7.55, 35.9], [-8.89, 4.76, 35.9], [-0.49, 6.62, 33.86], [-7.02, 5.69, 33.9], [-7.03, 5.67, 31.88], [-7.97, 7.56, 31.92], [-8.88, 4.77, 31.93], [-0.43, 6.59, 29.83], [-7.03, 5.67, 30.05], [-7.3, 4.82, 27.05], [-8.21, 8.12, 28.19], [-8.93, 4.66, 27.98], [-2.35, 1.04, 37.69], [-8.89, 0.11, 37.84], [-8.89, 0.11, 35.89], [-0.48, 1.97, 35.9], [-1.42, 8.48, 35.9], [-2.35, 1.04, 33.86], [-8.89, 0.11, 33.9], [-8.89, 0.12, 31.91], [-0.49, 2.01, 31.98], [-1.41, 8.48, 31.99], [-2.37, 1.06, 30.01], [-9.02, 0.28, 30.04], [-9.27, 0.15, 27.74], [-0.52, 1.96, 28.09], [-1.52, 8.6, 28.01], [-7.95, 2.9, 37.69], [-5.15, 1.97, 37.84], [-5.15, 1.97, 35.89], [-6.08, 3.83, 35.9], [-7.02, 1.04, 35.9], [-7.96, 2.9, 33.86], [-5.15, 1.97, 33.9], [-5.14, 1.95, 31.91], [-6.09, 3.82, 31.95], [-7.02, 1.04, 31.93], [-7.92, 2.81, 29.9], [-5.1, 1.97, 29.98], [-4.95, 1.63, 27.84], [-5.99, 3.8, 27.81], [-6.71, 1.2, 28.06], [-6.08, 8.48, 37.69], [-3.28, 7.55, 37.84], [-3.29, 7.55, 35.89], [-4.22, 0.11, 35.9], [-5.15, 6.62, 35.9], [-6.09, 8.48, 33.86], [-3.28, 7.55, 33.9], [-3.27, 7.53, 31.9], [-4.2, 0.08, 31.94], [-5.13, 6.61, 31.92], [-6.17, 8.35, 29.75], [-3.08, 7.53, 30.01], [-3.26, 7.43, 27.82], [-4.15, 0.02, 28.29], [-4.81, 6.71, 28.19]], "relaxed_positions_A": [[-1.72, 6.35, 6.96], [-1.72, 2.95, 6.96], [-1.56, 0.0, 7.12], [-2.1, 4.65, 7.8], [-2.28, 1.57, 8.11], [-2.28, 7.73, 8.11], [-3.38, 9.3, 8.82], [-3.43, 3.0, 8.9], [-3.43, 6.3, 8.9], [-1.0, 7.72, 9.57], [-1.0, 1.58, 9.57], [-0.96, 4.65, 9.53], [-4.64, 0.0, 10.46], [-4.68, 6.2, 10.41], [-4.68, 3.1, 10.41], [-3.78, 4.65, 11.28], [-3.72, 1.61, 11.33], [-3.72, 7.69, 11.33], [-1.4, 6.25, 11.84], [-1.4, 3.05, 11.84], [-1.44, 0.0, 11.89], [-2.33, 4.65, 12.76], [-2.33, 1.56, 12.76], [-2.33, 7.74, 12.76], [-3.22, 0.0, 13.64], [-3.26, 3.04, 13.69], [-3.26, 6.26, 13.69], [-0.93, 7.69, 14.16], [-0.93, 1.61, 14.16], [-0.88, 4.65, 14.21], [-4.67, 0.0, 15.09], [-4.67, 6.21, 15.09], [-4.67, 3.09, 15.09], [-3.78, 4.65, 15.98], [-3.74, 1.61, 16.02], [-3.74, 7.69, 16.02], [-1.4, 6.26, 16.5], [-1.4, 3.04, 16.5], [-1.45, 0.0, 16.54], [-2.33, 4.65, 17.43], [-2.33, 1.56, 17.43], [-2.33, 7.74, 17.43], [-3.22, 0.0, 18.31], [-3.26, 3.04, 18.36], [-3.26, 6.26, 18.36], [-0.93, 7.69, 18.83], [-0.93, 1.61, 18.83], [-0.88, 4.65, 18.88], [-4.67, 0.0, 19.76], [-4.67, 6.21, 19.76], [-4.67, 3.09, 19.76], [-3.78, 4.65, 20.67], [-3.76, 1.59, 20.7], [-3.76, 7.69, 20.72], [-1.39, 6.25, 21.21], [-1.4, 3.03, 21.18], [-1.47, 9.27, 21.24], [-2.28, 4.63, 22.11], [-2.37, 1.55, 22.07], [-2.37, 7.72, 22.1], [-3.26, 9.28, 23.04], [-3.24, 3.03, 23.05], [-3.22, 6.26, 23.11], [-0.99, 7.68, 23.56], [-1.08, 1.56, 23.53], [-0.68, 4.61, 23.6], [-4.68, 0.05, 24.47], [-4.69, 6.22, 24.5], [-4.68, 3.13, 24.44], [-6.78, 6.42, 26.54], [-4.7, 1.29, 25.96], [-3.28, 7.83, 25.98], [-6.39, 6.35, 6.96], [-6.39, 2.95, 6.96], [-6.22, 0.0, 7.12], [-6.76, 4.65, 7.8], [-6.95, 1.57, 8.11], [-6.95, 7.73, 8.11], [-8.05, 9.3, 8.82], [-8.09, 3.0, 8.9], [-8.09, 6.3, 8.9], [-5.67, 7.72, 9.57], [-5.67, 1.58, 9.57], [-5.62, 4.65, 9.53], [-9.3, 0.0, 10.46], [-0.02, 6.2, 10.41], [-0.02, 3.1, 10.41], [-8.45, 4.65, 11.28], [-8.39, 1.61, 11.33], [-8.39, 7.69, 11.33], [-6.06, 6.25, 11.84], [-6.06, 3.05, 11.84], [-6.11, 0.0, 11.89], [-7.0, 4.65, 12.76], [-7.0, 1.56, 12.76], [-7.0, 7.74, 12.76], [-7.89, 0.0, 13.64], [-7.93, 3.04, 13.69], [-7.93, 6.26, 13.69], [-5.6, 7.69, 14.16], [-5.6, 1.61, 14.16], [-5.55, 4.65, 14.21], [0.0, 0.0, 15.09], [0.0, 6.21, 15.09], [0.0, 3.09, 15.09], [-8.45, 4.65, 15.98], [-8.41, 1.61, 16.02], [-8.41, 7.69, 16.02], [-6.07, 6.26, 16.5], [-6.07, 3.04, 16.5], [-6.12, 0.0, 16.54], [-7.0, 4.65, 17.43], [-7.0, 1.56, 17.43], [-7.0, 7.74, 17.43], [-7.89, 0.0, 18.31], [-7.93, 3.04, 18.36], [-7.93, 6.26, 18.36], [-5.6, 7.69, 18.83], [-5.6, 1.61, 18.83], [-5.55, 4.65, 18.88], [0.0, 0.0, 19.76], [0.0, 6.21, 19.76], [0.0, 3.09, 19.76], [-8.46, 4.66, 20.67], [-8.41, 1.58, 20.68], [-8.41, 7.69, 20.75], [-6.05, 6.28, 21.22], [-6.06, 3.05, 21.16], [-6.09, 9.3, 21.25], [-7.03, 4.65, 22.11], [-6.99, 1.58, 22.07], [-6.98, 7.75, 22.12], [-7.86, 0.01, 23.02], [-7.96, 2.99, 22.97], [-7.88, 6.33, 23.16], [-5.61, 7.78, 23.68], [-5.63, 1.64, 23.53], [-5.51, 4.7, 23.44], [-0.14, 9.3, 24.12], [-0.0, 6.23, 24.5], [-9.29, 2.96, 24.53], [-7.56, 4.17, 25.34], [-1.48, 3.88, 26.05], [-8.98, 0.13, 25.95], [-4.13, 4.76, 37.54], [-1.33, 3.82, 37.69], [-1.33, 3.83, 35.74], [-2.26, 5.68, 35.75], [-3.2, 2.9, 35.75], [-4.13, 4.75, 33.71], [-1.33, 3.83, 33.75], [-1.34, 3.85, 31.8], [-2.26, 5.68, 31.81], [-3.2, 2.9, 31.79], [-4.22, 4.73, 29.67], [-1.38, 3.87, 29.77], [-1.5, 3.66, 27.8], [-2.29, 5.78, 27.84], [-3.25, 2.74, 27.94], [-0.4, 6.62, 37.54], [-6.93, 5.68, 37.69], [-6.93, 5.69, 35.74], [-7.86, 7.54, 35.75], [-8.8, 4.76, 35.75], [-0.4, 6.61, 33.71], [-6.93, 5.69, 33.75], [-6.93, 5.66, 31.75], [-7.87, 7.56, 31.77], [-8.82, 4.76, 31.8], [-0.34, 6.54, 29.69], [-6.93, 5.61, 29.9], [-7.22, 4.81, 26.95], [-8.12, 7.95, 28.1], [-8.8, 4.61, 27.85], [-2.26, 1.04, 37.54], [-8.8, 0.1, 37.69], [-8.8, 0.11, 35.74], [-0.4, 1.97, 35.75], [-1.33, 8.48, 35.75], [-2.27, 1.03, 33.71], [-8.8, 0.11, 33.75], [-8.81, 0.12, 31.79], [-0.4, 2.0, 31.83], [-1.31, 8.48, 31.84], [-2.27, 1.0, 29.86], [-8.9, 0.29, 29.84], [-9.08, 0.09, 27.72], [-0.54, 1.95, 27.94], [-1.37, 8.52, 27.94], [-7.86, 2.9, 37.54], [-5.06, 1.96, 37.69], [-5.07, 1.97, 35.74], [-6.0, 3.82, 35.75], [-6.93, 1.04, 35.75], [-7.87, 2.89, 33.71], [-5.06, 1.97, 33.75], [-5.06, 1.96, 31.77], [-6.0, 3.81, 31.81], [-6.93, 1.04, 31.79], [-7.85, 2.83, 29.77], [-5.04, 1.97, 29.8], [-4.93, 1.65, 27.79], [-5.91, 3.77, 27.64], [-6.7, 1.14, 27.91], [-6.0, 8.48, 37.54], [-3.2, 7.54, 37.69], [-3.2, 7.55, 35.74], [-4.13, 0.11, 35.75], [-5.06, 6.62, 35.75], [-6.0, 8.47, 33.71], [-3.2, 7.55, 33.75], [-3.17, 7.54, 31.78], [-4.12, 0.09, 31.8], [-5.04, 6.6, 31.78], [-6.07, 8.33, 29.67], [-3.02, 7.54, 29.86], [-3.16, 7.44, 27.71], [-4.09, 0.02, 28.16], [-4.73, 6.71, 28.04]], "largest_force_eV_per_A": 0.069}, "notes_on_the_results": {"warnings": ["The Fermi level has reached r²SCAN's own conduction band, whose carriers hold it back, so the barriers are less sure. The edges are read just behind the relaxed atoms.", "A negative barrier's size isn't reliable, since the edges were corrected after the charge had settled, and the k-mesh misses the band's extremum. It means that there is little or no barrier, and that the other is about the gap.", "The joined cell has rearranged, moving an atom of O in ZnSb₂O₆ by 3.7 Å and an atom of Mo in BaMoO₃ by 1.3 Å, and another search could end elsewhere.", "The crystals have begun to react or mix, and the values include that. These atoms have lost at least half of their shortest bonds to their own crystal, and are bonded to the other: 4 O of ZnSb₂O₆ (from Sb to Mo), 1 O of ZnSb₂O₆ (from Zn to Mo) and 1 Mo of BaMoO₃ (from O to O)."]}, "run_times": ["structure search with the learned potential PET-MAD and D3 (219 atoms): 833 s on 16 vCPUs (AMD EPYC).", "r²SCAN+rVV10 potentials and edges of a bulk crystal in our DFT code (18 atoms): 7 s on 16 vCPUs (AMD EPYC).", "HSE06 band edges of a bulk crystal in our DFT code (18 atoms): 8 s on 16 vCPUs (AMD EPYC).", "r²SCAN+rVV10 relaxation of a slab in our DFT code, 5 runs (75 to 219 atoms): 69 to 2,923 s each on 16 vCPUs (Intel Xeon).", "r²SCAN+rVV10 single point of a slab in our DFT code, 2 runs (219 atoms): 313 to 397 s each on 60 vCPUs (Intel Xeon).", "r²SCAN+rVV10 single point of a slab in our DFT code, 3 runs (75 to 144 atoms): 59 to 603 s each on 16 vCPUs (Intel Xeon)."]}